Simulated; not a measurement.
{"property": "nucleation of a metal on a surface: a small cluster, flat against heaped", "metal": "Ru", "atoms": 3, "substrate": "α-cristobalite SiO₂(101) with 2.4 OSiMe₃ and 2.4 OH per nm²", "series": ["Ru clusters on α-cristobalite SiO₂(101) with 2.4 OSiMe₃ and 2.4 OH per nm², by the number of atoms", "Clusters of 3 atoms on α-cristobalite SiO₂(101) with 2.4 OSiMe₃ and 2.4 OH per nm², by the metal", "Clusters of 3 Ru atoms, by the substrate"], "slab": "The slab was cut from the bulk crystal, with two sheets of tetrahedra. Its lowest layers are held at the bulk's places, and their cut bonds are capped with H. Its top was annealed with the learned potential PET-MAD-S 1.6, and r²SCAN+rVV10 then chose among several forms. SiMe₃ took the place of H in half of the silanols. Its cell has 160 atoms. The groups are crowded, and this is one of several ways to place them.", "method": "Plane-wave PAW DFT, with a dipole correction, a 2×2 k-mesh and 0.03 eV of Gaussian smearing, from which the energies are extrapolated to none. r²SCAN+rVV10 (cutoff 570 eV) chose the structures. PBEsol (510 eV) and rev-vdW-DF2 (510 eV) relaxed those again wherever they give a value, with no wider search. All are on r²SCAN+rVV10's lattice. In the DFT code each final energy had a search for lower electronic states with collinear spins, which doesn't try every magnetic order. There is no spin–orbit, zero-point or thermal term, and no vibrations were calculated. The free atom is in each method's lowest state, which needn't be the real atom's.", "search": "The learned potentials PET-MAD-S v1.6.0 and PET-OMat-S v1.0.0 (with D3) and a third one relaxed 410 random, grown and altered starts, and any that split or came within 4.3 Å of its periodic image was dropped. r²SCAN+rVV10 at 450 eV on a 1×1 k-mesh shifted off Γ began to relax 20 of their low structures, and went on with 9, of which 4 had the full settings. A potential also chose some of the relaxations' steps, but every structure here ends on DFT's own forces (at most 0.06 eV/Å, or 0.08 in the other relaxed methods).", "definitions": "A cluster is heaped if an atom sits on top of others, or stands over 1.2 Å above one and clearly further from the slab, so an upright one counts. Any other is called flat, and can be tilted, puckered or even three-dimensional. Either may be a saddle. One under which a bond of the slab has parted counts apart, as reacted. Reactions, alloying and defects weren't searched for. But for their difference, the energies are of the lower of flat and heaped, and a positive binding is a gain.", "known_errors": "This method missed our own marks against measurements. In r²SCAN+rVV10, dimers' binding on metals had a median error of 47% (0.09 eV; always guessing the measured median gives 34%), too strong in 6 of 14, with the right sign in 10 of 11 changes over 0.1 eV. Lone atoms' binding, nearly all on metals, had a median error of 26% (0.53 eV; always guessing the measured median gives 15%), too strong in 21 of 26, with the right sign in 48 of 62 changes over 0.1 eV. Whether the flat cluster of six is the lower gave the observed wetting in 50 of 59 pairs, and wrongly said 'wets' in 9 and 'does not wet' in 0, while guessing that metals alone are wetted gets 50. No nitride, silica or passivated face was among these. A search of twice the effort from another seed, on 25 random pairs of this sort, ended over 0.1 eV lower for 8 of 129 structures and as much higher for 1 (by at most 1.2 eV, or 11% of that one's binding against free atoms). It found 6 forms that the first hadn't, and missed 3. With a denser mesh (and a metal one layer thicker) or a wider sheet, the binding per atom of 12 clusters of four against free atoms moved by at most 0.09 eV (2%). Heaped less flat moved by at most 0.11 eV (10% of its mean size), but for one case whose new search missed the lowest heap, by 2.0 eV.", "doubts": ["Some of these results are doubtful; see the notes after them."], "note": "Its flat form's atoms differ in height by 1.2 Å, so that form isn't a level layer.", "energies_eV": {"heaped less flat, for the whole cluster (positive if flat is lower)": {"r²SCAN+rVV10": -0.02, "PBEsol": 0.03, "rev-vdW-DF2": -0.01}, "binding per atom, against lone adatoms": {"r²SCAN+rVV10": 1.89, "PBEsol": 1.8, "rev-vdW-DF2": 2.08}, "binding of the last atom, against a lone adatom": {"r²SCAN+rVV10": 3.42, "PBEsol": 3.39, "rev-vdW-DF2": 3.57}, "energy per atom over the bulk metal": {"r²SCAN+rVV10": 3.87, "PBEsol": 4.25, "rev-vdW-DF2": 4.02}, "binding per atom, against free atoms": {"r²SCAN+rVV10": 2.8, "PBEsol": 3.52, "rev-vdW-DF2": 3.14}}, "agreement_on_the_sign": {"heaped less flat, for the whole cluster (positive if flat is lower)": "too close to tell, as a value is within 0.05 eV of zero", "binding per atom, against lone adatoms": "all 3 methods agree"}, "reacted_over_the_lowest_intact_in_r²SCAN+rVV10_eV": -0.17, "structures_in_r²SCAN+rVV10": {"surface_cell_ang": [[12.86, 0.0], [-2.05, 12.69]], "flat": {"shape": "planar", "raised_atoms": 0, "distances_between_neighbours_ang": [2.22, 2.37, 2.42], "each_atom's_nearest_in_the_slab_ang": ["H 1.97, O 2.42, C 2.55", "O 2.31", "H 2.40, H 2.63"], "heights_over_the_clean_slab's_highest_atom_but_H_ang": [-1.42, -1.66, -0.48], "largest_move_of_a_slab_atom_but_H_ang": 0.96, "bader_charge_e": 0.2, "atoms'_Hirshfeld_moments_muB": [1.6, 2.0, 2.1], "moment_of_the_cell_muB": 6.0, "highest_filled_and_lowest_empty_level_on_the_mesh_from_the_vacuum_eV": [-2.96, -2.16], "binding_within_the_cluster_lifted_off_and_frozen_eV": 6.5, "binding_of_that_frozen_cluster_to_the_slab_eV": 1.89, "distance_to_its_periodic_image_ang": 10.5, "atoms_from_its_middle_ang": ["Ru 1.23 0.66 -0.23", "Ru -1.17 0.43 -0.47", "Ru -0.06 -1.09 0.71"], "nearest_slab_atoms_ang": ["H 2.88 -0.07 0.55", "O -1.91 1.75 -2.21", "H 1.41 -1.35 -1.46", "H 3.44 0.50 -1.11", "H -1.23 -3.13 0.23", "O 2.10 2.56 -1.46", "C 3.75 0.28 -0.09", "H 1.07 2.69 1.36", "H -3.12 -1.24 -1.24", "H -2.17 -2.68 1.67", "H -2.10 2.70 -2.11", "O 2.12 -1.45 -2.14", "H 2.75 2.33 1.77", "C 2.09 3.09 1.36", "H 4.20 1.17 0.35", "C -2.08 -3.42 0.86", "H -3.90 -0.94 0.31", "O -1.01 -0.29 -3.59", "H -1.31 3.53 0.70", "Si 2.64 3.69 -0.31", "Si -1.82 1.09 -3.72"]}, "heaped": {"shape": "planar", "raised_atoms": 1, "distances_between_neighbours_ang": [2.28, 2.34, 2.38], "each_atom's_nearest_in_the_slab_ang": ["H 2.13, H 2.18, H 2.28, O 2.34, C 2.59", "O 2.26", "H 2.47"], "heights_over_the_clean_slab's_highest_atom_but_H_ang": [-1.48, -1.64, -0.38], "largest_move_of_a_slab_atom_but_H_ang": 1.15, "bader_charge_e": 0.2, "atoms'_Hirshfeld_moments_muB": [1.5, 1.9, 2.3], "moment_of_the_cell_muB": 6.0, "highest_filled_and_lowest_empty_level_on_the_mesh_from_the_vacuum_eV": [-2.94, -2.29], "binding_within_the_cluster_lifted_off_and_frozen_eV": 6.56, "binding_of_that_frozen_cluster_to_the_slab_eV": 1.85, "distance_to_its_periodic_image_ang": 10.5, "atoms_from_its_middle_ang": ["Ru 1.17 0.65 -0.31", "Ru -1.19 0.42 -0.47", "Ru 0.01 -1.06 0.78"], "nearest_slab_atoms_ang": ["H 3.11 0.09 -1.01", "H 1.50 -1.04 -1.65", "O -1.95 1.59 -2.24", "H 3.07 0.09 0.81", "O 2.08 2.48 -1.45", "H -1.25 -3.13 0.28", "C 3.71 0.20 -0.08", "H -3.02 -1.32 -1.25", "H 1.13 2.71 1.43", "H -2.21 2.52 -2.16", "H -2.23 -2.80 1.72", "H 4.20 1.17 -0.06", "H -3.83 -0.98 0.28", "C 2.14 3.12 1.37", "O 1.99 -1.83 -2.08", "H 2.83 2.37 1.76", "C -2.11 -3.48 0.88", "O -1.01 -0.45 -3.64", "H -1.33 3.48 0.74", "Si 2.61 3.68 -0.34", "C -3.87 -1.61 -0.62", "Si -1.83 0.92 -3.75"]}, "reacted": {"shape": "planar", "distances_between_neighbours_ang": [2.25, 2.28, 2.39], "each_atom's_nearest_in_the_slab_ang": ["O 2.25, H 2.58", "H 1.77, O 2.54", "H 1.79, C 2.04"], "heights_over_the_clean_slab's_highest_atom_but_H_ang": [-1.81, -1.01, 0.26], "slab_bonds_parted": {"C–H": 1}, "largest_move_of_a_slab_atom_but_H_ang": 1.07, "bader_charge_e": 0.71, "atoms'_Hirshfeld_moments_muB": [1.6, 1.7, 0.7], "moment_of_the_cell_muB": 4.0, "highest_filled_and_lowest_empty_level_on_the_mesh_from_the_vacuum_eV": [-3.89, -2.81], "distance_to_its_periodic_image_ang": 10.9, "atoms_from_its_middle_ang": ["Ru -0.76 0.38 -0.96", "Ru 0.73 -1.14 -0.15", "Ru 0.03 0.76 1.11"], "nearest_slab_atoms_ang": ["H 1.05 -0.65 1.52", "C 1.32 2.34 1.09", "H 0.76 -1.18 -2.34", "O -2.08 1.27 -2.54", "H 0.72 3.09 1.64", "O 1.41 -1.95 -2.47", "H 2.16 2.05 1.75", "H 2.79 -0.03 -1.39", "H -2.41 2.17 -2.38", "H 3.19 0.46 0.25", "H -1.52 -3.10 0.02", "H 3.11 -2.74 0.80", "H 2.99 -3.13 -0.92", "O 1.68 2.15 -1.80", "H -3.26 -1.46 -1.59", "C 3.62 0.14 -0.70", "O -1.30 -0.74 -3.96", "H -1.74 3.45 0.59"]}}, "lone_adatom": {"binding_against_the_free_atom_eV": {"r²SCAN+rVV10": 0.92, "PBEsol": 1.72, "rev-vdW-DF2": 1.07}, "in_r²SCAN+rVV10": {"each_atom's_nearest_in_the_slab_ang": ["H 1.81, H 1.85, C 2.31, C 2.32, C 2.64"], "heights_over_the_clean_slab's_highest_atom_but_H_ang": [-0.41], "largest_move_of_a_slab_atom_but_H_ang": 0.31, "bader_charge_e": 0.15, "atoms'_Hirshfeld_moments_muB": [1.8], "moment_of_the_cell_muB": 2.0, "highest_filled_and_lowest_empty_level_on_the_mesh_from_the_vacuum_eV": [-3.65, -2.27]}}, "free_atom's_unpaired_electrons": {"r²SCAN+rVV10": 4.0, "PBEsol": 4.0, "rev-vdW-DF2": 4.0, "HSE06+D3(BJ)": 4.0}, "bulk_metal_cohesive_energy_eV": {"r²SCAN+rVV10": 6.67, "PBEsol": 7.77, "rev-vdW-DF2": 7.16}, "clean_slab_in_r²SCAN+rVV10": {"band_edges_from_the_vacuum_on_a_2x2_mesh_through_Gamma_eV": [-6.86, -0.93]}, "other_runs": "Those of the lone adatom, the clean slab and the other references are in this pair's record of two atoms, and each smaller cluster's in its own.", "notes_on_the_results": {"doubts": ["Under the flat cluster of 2, a slab atom over 4.5 Å away moved by 0.7 Å, so its energy may include a change of the surface itself.", "An atom of the flat cluster of 2 lies 1.8 Å below the slab's highest atom but H, and so in the surface or a hollow of it.", "Under the heaped cluster of 2, a slab atom over 4.5 Å away moved by 0.5 Å, so its energy may include a change of the surface itself.", "An atom of the heaped cluster of 2 lies 2.5 Å below the slab's highest atom but H, and so in the surface or a hollow of it.", "Under the flat cluster, a slab atom over 4.5 Å away moved by 1.0 Å, so its energy may include a change of the surface itself.", "An atom of the flat cluster lies 1.7 Å below the slab's highest atom but H, and so in the surface or a hollow of it.", "Under the heaped cluster, a slab atom over 4.5 Å away moved by 1.0 Å, so its energy may include a change of the surface itself.", "An atom of the heaped cluster lies 1.6 Å below the slab's highest atom but H, and so in the surface or a hollow of it.", "With 1, 2 and 3 Ru a reacted structure lies lower in r²SCAN+rVV10, so the intact ones that the energies use are only metastable."]}, "run_times": ["relaxations with a learned potential, and not DFT, 4 runs (163 atoms): 1 to 19 s each on one shared H100.", "search for a cluster's structures on the learned potential PET-MAD-S v1.6.0 (163 atoms): 2,398 s on 8 vCPUs (AMD EPYC).", "search for a cluster's structures on the learned potential PET-OMat-S v1.0.0 (163 atoms): 1,865 s on 8 vCPUs (AMD EPYC).", "r²SCAN+rVV10 points of a first look at a cluster, in the DFT code, 9 runs (163 atoms): 308 to 1,078 s each on 8 vCPUs (AMD EPYC, Intel Xeon).", "r²SCAN+rVV10 points of a first look at a cluster (first steps chosen on PET-MAD-S v1.6.0, corrected to them), in the DFT code, 7 runs (163 atoms): 311 to 1,474 s each on 8 vCPUs (AMD EPYC, Intel Xeon).", "r²SCAN+rVV10 points of a first look at a cluster (first steps chosen on PET-OMat-S v1.0.0, corrected to them), in the DFT code, 4 runs (163 atoms): 315 to 992 s each on 8 vCPUs (AMD EPYC, Intel Xeon).", "r²SCAN+rVV10 points that relax a cluster, in the DFT code, 7 runs (163 atoms): 159 to 687 s each on 8 vCPUs (AMD EPYC, Intel Xeon).", "r²SCAN+rVV10 points that relax a cluster (first steps chosen on PET-MAD-S v1.6.0, corrected to them), in the DFT code (163 atoms): 438 s on 8 vCPUs (AMD EPYC).", "r²SCAN+rVV10 points that relax a cluster (first steps chosen on PET-OMat-S v1.0.0, corrected to them), in the DFT code (163 atoms): 445 s on 8 vCPUs (AMD EPYC).", "r²SCAN+rVV10 points that relax a cluster, with the search for lower states (first steps chosen on PET-MAD-S v1.6.0, corrected to them), in the DFT code (163 atoms): 1,011 s on 16 vCPUs (Intel Xeon).", "r²SCAN+rVV10 points that relax a cluster, with the search for lower states, in the DFT code, 3 runs (163 atoms): 605 to 1,119 s each on 16 vCPUs (AMD EPYC, Intel Xeon).", "PBEsol points that relax a cluster, with the search for lower states (first steps chosen on PET-MAD-S v1.6.0, corrected to them), in the DFT code (163 atoms): 544 s on 16 vCPUs (AMD EPYC).", "rev-vdW-DF2 points that relax a cluster, with the search for lower states (first steps chosen on PET-MAD-S v1.6.0, corrected to them), in the DFT code (163 atoms): 1,119 s on 16 vCPUs (Intel Xeon).", "r²SCAN+rVV10 single points of a cluster lifted off its slab, with the search for lower states, in the DFT code, 2 runs (3 atoms): 209 to 523 s each on 8 vCPUs (AMD EPYC, Intel Xeon).", "PBEsol points that relax a cluster, with the search for lower states, in the DFT code, 2 runs (163 atoms): 263 to 856 s each on 16 vCPUs (AMD EPYC).", "rev-vdW-DF2 points that relax a cluster, with the search for lower states, in the DFT code (163 atoms): 475 s on 16 vCPUs (AMD EPYC)."]}